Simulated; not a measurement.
{"material": "Fm-3m HfO₂(110) on Pnma Ca₂SiO₄(010)", "family": "junctions of semiconductors and insulators", "design": {"substrate": "Ca2SiO4", "film": "HfO2 Fm-3m", "fit": 1}, "method": "One abrupt interface between two stoichiometric slabs in vacuum, at 0 K, with the film strained to the substrate. Indices are on the axes of each space group's standard setting. Each crystal was relaxed beforehand in r²SCAN+rVV10 in VASP. The learned potential PET-MAD ranked its faces and endings, and with D3 chose the arrangement, and but for magnetic metals and some other magnets set the film's thinning and inner displacements and each slab's far face, which DFT holds as they are. r²SCAN+rVV10 in our DFT code (PAW, 480 eV, dipole correction) relaxed up to 6 Å on each side of the interface, and the same atoms of each slab alone, for up to three pairs of endings. The values are those of the pair with the highest work of separation less the cost of its two cuts, which is the potential's less what the bare slabs gain in DFT. Band edges are those of the unstrained bulk crystals in HSE06, plus any spin–orbit shift from r²SCAN in VASP, lined up by the atoms' potentials in each slab's middle, and followed to the interface along any field there.", "check_against_measurements": {"summary": "The valence offsets were compared with published measurements on 103 pairs, whatever face was measured, and the conduction offsets on 40, many of them derived from measured gaps. They were 0.91 and 0.93 eV off (root mean square). Half of the valence offsets were within 0.38 eV, but 19 missed by over 1 eV, and the worst by 3.9 eV. Sorted afterwards, those with a face that is said to be made neutral by a partly filled plane, or with a warning of a field, did no better than predicting no change, and those with a gap of over 6 eV were about 1.2 eV off. The work and the dipole are unchecked. About a fifth of the library was added after this comparison: most of its magnets, ordered alloys and semimetals, every crystal of over 24 atoms, and those with Pr, Nd or a noble gas.", "properties": {"valence offset": {"bar": "missed, with a mean error in a change of 0.92 eV, against a bar of 0.35 and 1.76 for predicting no change", "least_change_taken_as_resolved": "0.95 eV"}, "conduction offset": {"bar": "missed, with a mean error in a change of 0.70 eV, against a bar of 0.35 and 1.42 for predicting no change", "least_change_taken_as_resolved": "0.95 eV"}}}, "known_limit": "Our DFT code often warns that a k-mesh, which is shifted off Γ, lacks the crystal's symmetry. For 107 bulk crystals with that warning, the HSE06 gaps were within 0.1 eV of VASP's. Its effect on the slabs is untested.", "warnings": ["Only those faces of Ca₂SiO₄ that have small cells were tried, so it may have one of lower energy.", "Nothing tests how far the two crystals would react in time, or whether this interface could be grown. Other faces, endings or oxygen contents can give very different values."], "caution": "Some of these results are doubtful; see the notes after them.", "substrate": {"formula": "Ca2SiO4", "space_group": "Pnma", "lattice_lengths_A": [11.174, 6.745, 5.072], "face": "(010)", "cells_in_the_ending": 1, "outer_planes_before_relaxing": "Ca, O₂ at 0.4 Å, Ca₂Si₂O₄ at 1.7 Å (the cut goes through a plane of Ca₂, and leaves it partly filled, with Ca)", "on_the_relaxed_bare_face": "each element's outermost atom lies at a depth of 0.0 Å for Ca, 0.0 Å for O and 1.4 Å for Si", "hse06_gap_eV": 5.93, "r2scan_rvv10_gap_without_spin_orbit_coupling_eV": 4.7, "spin_orbit_coupling_included": false, "bare_ionisation_energy_eV": 6.4, "bare_electron_affinity_eV": 0.47}, "film": {"formula": "HfO2", "space_group": "Fm-3m", "lattice_lengths_A": [5.038, 5.038, 5.038], "face": "(110)", "cells_in_the_ending": 1, "outer_planes_before_relaxing": "HfO₂, HfO₂ at 1.8 Å", "on_the_relaxed_bare_face": "each element's outermost atom lies at a depth of 0.0 Å for O and 0.3 Å for Hf", "note": "The lattice lengths are the unstrained crystal's, and the bare levels the strained film's.", "hse06_gap_eV": 5.43, "r2scan_rvv10_gap_without_spin_orbit_coupling_eV": 4.29, "spin_orbit_coupling_included": true, "bare_ionisation_energy_eV": 6.41, "bare_electron_affinity_eV": 0.97}, "fit": "3 cells of HfO₂(110) on 1 of Ca₂SiO₄(010), with [001] along [001], in 56.7 Å² and 183 atoms; the film is strained by +4.5% and +0.7% in the plane and −2.7% along its normal", "values": {"valence_offset_eV": 0.63, "conduction_offset_eV": 0.13, "work_of_separation_J_per_m2": 2.13, "shortest_distance_across_A": 2.0, "interface_dipole_eV": 0.64, "alignment": "between types I and II, as the two conduction edges are nearly level"}, "standard_errors": {}, "definitions": {"valence_offset_eV": "The film's valence edge less the substrate's.", "conduction_offset_eV": "The film's conduction edge less the substrate's.", "work_of_separation_J_per_m2": "The energy to part the interface into two relaxed slabs, with the film still strained.", "shortest_distance_across_A": "The shortest distance between an atom of the substrate and one of the film.", "interface_dipole_eV": "How far joining raises the film's levels against the substrate's, from where a common vacuum level puts them."}, "search": ["the learned potential PET-MAD, with D3's dispersion, relaxed 32 placings, and has a work of separation of 2.22 J/m² for this one", "Ca₂SiO₄ ends, before relaxing and in one cell of its face, in Ca, O₂ at 0.4 Å, Ca₂Si₂O₄ at 1.7 Å (the cut goes through a plane of Ca₂, and leaves it partly filled, with Ca)", "HfO₂ ends, before relaxing and in one cell of its face, in HfO₂, HfO₂ at 1.8 Å"], "other_endings": [], "bonding": "shortest distance across 2.00 Å (Hf–O, the film's atom first); contacts within 1.17 times their covalent radii and 0.7 Å of both atoms' shortest: Hf–O 5.3 per nm² at 2.00–2.24 Å, O–Ca 7.1 per nm² at 2.18–2.38 Å", "structure": {"cell_A": [[5.072, 0.0, 0.0], [0.0, 11.174, 0.0], [0.0, 0.0, 51.84]], "symbols": "Ca O O Ca Ca Si Si O O O O O O Ca Ca O O Ca Ca Si Si O O O O O O Ca Ca O O Ca Ca Si Si O O O O O O Ca Ca O O Ca Ca Si Si O O O O O O Ca Ca O O Ca Ca Si Si O O O O O O Ca Ca O O Ca Ca Si Si O O O O O O Ca Hf O O Hf O O Hf O O Hf O O Hf O O Hf O O Hf O O Hf O O Hf O O Hf O O Hf O O Hf O O Hf O O Hf O O Hf O O Hf O O Hf O O Hf O O Hf O O Hf O O Hf O O Hf O O Hf O O Hf O O Hf O O Hf O O Hf O O Hf O O Hf O O Hf O O Hf O O Hf O O Hf O O", "substrate_atoms": 84, "positions_from_the_learned_potential_A": [[4.86, 10.66, 6.57], [4.6, 8.24, 7.07], [3.61, 1.5, 6.59], [4.94, 3.19, 7.95], [2.58, 8.6, 8.35], [2.82, 1.03, 7.93], [4.88, 6.88, 8.01], [4.28, 5.37, 7.72], [3.41, 10.69, 8.17], [1.18, 0.95, 7.84], [1.39, 6.76, 8.22], [3.42, 1.92, 9.18], [4.05, 7.29, 9.42], [2.63, 5.45, 9.47], [5.04, 0.12, 9.73], [1.41, 9.44, 10.07], [0.97, 3.67, 10.0], [5.06, 7.98, 11.34], [2.58, 2.48, 11.37], [2.15, 10.13, 11.36], [0.38, 4.49, 11.31], [1.09, 5.97, 11.28], [1.51, 0.48, 11.38], [3.77, 10.17, 11.33], [3.83, 4.51, 11.33], [1.03, 3.77, 12.65], [1.51, 9.35, 12.65], [0.0, 0.0, 13.02], [2.54, 5.59, 13.02], [4.04, 7.41, 13.39], [3.56, 1.82, 13.39], [0.05, 3.14, 14.71], [2.48, 8.72, 14.71], [2.9, 1.08, 14.71], [4.71, 6.67, 14.71], [4.05, 5.15, 14.71], [3.56, 10.74, 14.71], [1.28, 1.04, 14.71], [1.26, 6.63, 14.71], [3.56, 1.82, 16.02], [4.04, 7.41, 16.02], [2.54, 5.59, 16.39], [0.0, 0.0, 16.39], [1.51, 9.35, 16.77], [1.03, 3.77, 16.77], [5.02, 8.04, 18.08], [2.59, 2.45, 18.08], [2.17, 10.09, 18.08], [0.37, 4.51, 18.08], [1.03, 6.02, 18.08], [1.51, 0.44, 18.08], [3.8, 10.13, 18.08], [3.81, 4.55, 18.08], [1.03, 3.77, 19.39], [1.51, 9.35, 19.39], [0.0, 0.0, 19.77], [2.54, 5.59, 19.77], [4.04, 7.41, 20.14], [3.56, 1.82, 20.14], [0.06, 3.06, 21.37], [2.5, 8.78, 21.51], [2.92, 1.08, 21.49], [4.73, 6.65, 21.41], [4.16, 5.1, 21.34], [3.63, 10.77, 21.52], [1.29, 1.02, 21.47], [1.28, 6.66, 21.4], [3.5, 1.85, 22.82], [3.97, 7.31, 22.71], [2.58, 5.35, 22.9], [5.07, 0.13, 23.36], [1.48, 9.6, 23.57], [1.04, 3.61, 23.41], [5.06, 8.1, 24.56], [2.59, 2.43, 25.04], [2.25, 9.92, 25.01], [0.39, 4.6, 24.54], [1.03, 6.07, 24.31], [1.56, 0.15, 25.63], [3.82, 10.09, 24.74], [3.85, 4.53, 24.68], [1.14, 4.09, 25.89], [1.9, 8.53, 25.87], [2.79, 6.23, 25.94], [0.67, 0.42, 45.0], [1.99, 9.7, 45.26], [4.67, 9.73, 45.27], [3.25, 9.73, 43.7], [4.39, 0.42, 43.49], [1.9, 7.85, 43.47], [0.91, 7.88, 41.6], [2.44, 9.71, 41.75], [5.02, 9.73, 41.62], [3.42, 9.72, 39.95], [4.67, 7.86, 39.95], [2.18, 0.41, 39.95], [0.89, 7.86, 38.22], [2.13, 9.72, 38.22], [4.72, 9.72, 38.21], [3.42, 9.72, 36.48], [4.67, 7.86, 36.48], [2.18, 7.86, 36.48], [0.89, 7.86, 34.75], [2.13, 9.72, 34.75], [4.72, 9.72, 34.75], [3.42, 9.72, 33.02], [4.67, 7.86, 33.02], [2.18, 7.86, 33.02], [0.81, 7.72, 31.26], [2.39, 9.93, 31.18], [4.93, 9.59, 31.27], [3.61, 9.66, 29.46], [4.61, 7.75, 29.4], [2.11, 7.89, 29.58], [0.92, 8.18, 27.76], [2.26, 9.93, 28.03], [4.88, 9.86, 27.76], [0.67, 4.15, 45.0], [1.99, 2.25, 45.26], [4.67, 2.28, 45.27], [3.25, 2.28, 43.7], [4.39, 4.14, 43.49], [1.9, 0.4, 43.47], [0.91, 0.43, 41.6], [2.44, 2.26, 41.75], [5.02, 2.28, 41.62], [3.42, 2.27, 39.95], [4.67, 0.41, 39.95], [2.18, 4.14, 39.95], [0.89, 0.41, 38.22], [2.13, 2.27, 38.22], [4.72, 2.27, 38.21], [3.42, 2.27, 36.48], [4.67, 0.41, 36.48], [2.18, 0.41, 36.48], [0.89, 0.41, 34.75], [2.13, 2.27, 34.75], [4.72, 2.27, 34.75], [3.42, 2.27, 33.02], [4.67, 0.41, 33.02], [2.18, 0.41, 33.02], [1.0, 0.31, 31.27], [1.69, 2.22, 31.67], [4.31, 2.65, 31.08], [3.53, 2.24, 29.22], [4.63, 0.38, 29.61], [2.06, 0.83, 29.53], [1.04, 0.39, 27.81], [2.35, 2.28, 27.43], [4.94, 2.15, 27.76], [0.67, 7.87, 45.0], [1.99, 5.98, 45.26], [4.67, 6.01, 45.27], [3.25, 6.0, 43.7], [4.39, 7.87, 43.49], [1.9, 4.12, 43.47], [0.91, 4.15, 41.6], [2.44, 5.98, 41.75], [5.02, 6.0, 41.62], [3.42, 6.0, 39.95], [4.67, 4.14, 39.95], [2.18, 7.86, 39.95], [0.89, 4.14, 38.22], [2.13, 6.0, 38.22], [4.72, 6.0, 38.21], [3.42, 6.0, 36.48], [4.67, 4.14, 36.48], [2.18, 4.14, 36.48], [0.89, 4.14, 34.75], [2.13, 6.0, 34.75], [4.72, 6.0, 34.75], [3.42, 6.0, 33.02], [4.67, 4.14, 33.02], [2.18, 4.14, 33.02], [0.88, 4.02, 31.37], [2.11, 5.92, 31.24], [4.66, 5.99, 31.25], [3.27, 6.05, 29.54], [4.51, 4.48, 28.93], [2.1, 3.84, 29.63], [1.05, 3.89, 27.88], [1.99, 5.88, 27.93], [4.71, 7.16, 26.64]], "relaxed_positions_A": [[4.86, 10.66, 6.57], [4.6, 8.24, 7.07], [3.61, 1.5, 6.59], [4.94, 3.19, 7.95], [2.58, 8.6, 8.35], [2.82, 1.03, 7.93], [4.88, 6.88, 8.01], [4.28, 5.37, 7.72], [3.41, 10.69, 8.17], [1.18, 0.95, 7.84], [1.39, 6.76, 8.22], [3.42, 1.92, 9.18], [4.05, 7.29, 9.42], [2.63, 5.45, 9.47], [5.04, 0.12, 9.73], [1.41, 9.44, 10.07], [0.97, 3.67, 10.0], [5.06, 7.98, 11.34], [2.58, 2.48, 11.37], [2.15, 10.13, 11.36], [0.38, 4.49, 11.31], [1.09, 5.97, 11.28], [1.51, 0.48, 11.38], [3.77, 10.17, 11.33], [3.83, 4.51, 11.33], [1.03, 3.77, 12.65], [1.51, 9.35, 12.65], [0.0, 0.0, 13.02], [2.54, 5.59, 13.02], [4.04, 7.41, 13.39], [3.56, 1.82, 13.39], [0.05, 3.14, 14.71], [2.48, 8.72, 14.71], [2.9, 1.08, 14.71], [4.71, 6.67, 14.71], [4.05, 5.15, 14.71], [3.56, 10.74, 14.71], [1.28, 1.04, 14.71], [1.26, 6.63, 14.71], [3.56, 1.82, 16.02], [4.04, 7.41, 16.02], [2.54, 5.59, 16.39], [0.0, 0.0, 16.39], [1.51, 9.35, 16.77], [1.03, 3.77, 16.77], [5.02, 8.04, 18.08], [2.59, 2.45, 18.08], [2.17, 10.09, 18.08], [0.37, 4.51, 18.08], [1.03, 6.02, 18.08], [1.51, 0.44, 18.08], [3.8, 10.13, 18.08], [3.81, 4.55, 18.08], [1.03, 3.77, 19.39], [1.51, 9.35, 19.39], [0.0, 0.0, 19.77], [2.54, 5.59, 19.77], [4.04, 7.41, 20.14], [3.56, 1.82, 20.14], [0.06, 3.06, 21.38], [2.5, 8.77, 21.5], [2.92, 1.08, 21.49], [4.73, 6.65, 21.41], [4.15, 5.1, 21.34], [3.64, 10.77, 21.52], [1.29, 1.01, 21.47], [1.28, 6.66, 21.4], [3.5, 1.85, 22.82], [3.97, 7.31, 22.71], [2.58, 5.35, 22.89], [5.08, 0.14, 23.36], [1.49, 9.62, 23.57], [1.04, 3.61, 23.41], [5.06, 8.11, 24.56], [2.59, 2.46, 25.04], [2.26, 9.93, 25.01], [0.38, 4.61, 24.53], [1.04, 6.08, 24.3], [1.56, 0.14, 25.65], [3.83, 10.1, 24.75], [3.84, 4.55, 24.67], [1.12, 4.1, 25.89], [1.91, 8.53, 25.87], [2.79, 6.25, 25.92], [0.65, 0.42, 44.99], [1.97, 9.7, 45.25], [4.65, 9.73, 45.26], [3.23, 9.73, 43.7], [4.37, 0.42, 43.48], [1.89, 7.85, 43.47], [0.89, 7.88, 41.59], [2.42, 9.71, 41.75], [5.0, 9.73, 41.62], [3.41, 9.72, 39.94], [4.65, 7.86, 39.94], [2.16, 0.41, 39.94], [0.87, 7.86, 38.21], [2.12, 9.72, 38.21], [4.7, 9.72, 38.21], [3.41, 9.72, 36.48], [4.65, 7.86, 36.48], [2.16, 7.86, 36.48], [0.87, 7.86, 34.74], [2.12, 9.72, 34.74], [4.7, 9.72, 34.74], [3.41, 9.72, 33.01], [4.65, 7.86, 33.01], [2.16, 7.86, 33.01], [0.8, 7.71, 31.26], [2.39, 9.96, 31.17], [4.93, 9.58, 31.26], [3.61, 9.61, 29.48], [4.65, 7.71, 29.4], [2.16, 7.89, 29.61], [0.93, 8.14, 27.77], [2.26, 9.93, 28.06], [4.88, 9.82, 27.78], [0.65, 4.15, 44.99], [1.97, 2.25, 45.25], [4.65, 2.28, 45.26], [3.23, 2.28, 43.7], [4.37, 4.14, 43.48], [1.89, 0.4, 43.47], [0.89, 0.43, 41.59], [2.42, 2.26, 41.75], [5.0, 2.28, 41.62], [3.41, 2.27, 39.94], [4.65, 0.41, 39.94], [2.16, 4.14, 39.94], [0.87, 0.41, 38.21], [2.12, 2.27, 38.21], [4.7, 2.27, 38.21], [3.41, 2.27, 36.48], [4.65, 0.41, 36.48], [2.16, 0.41, 36.48], [0.87, 0.41, 34.74], [2.12, 2.27, 34.74], [4.7, 2.27, 34.74], [3.41, 2.27, 33.01], [4.65, 0.41, 33.01], [2.16, 0.41, 33.01], [0.98, 0.33, 31.26], [1.69, 2.23, 31.66], [4.32, 2.62, 31.08], [3.54, 2.23, 29.22], [4.59, 0.36, 29.6], [2.01, 0.88, 29.51], [1.0, 0.35, 27.81], [2.41, 2.35, 27.42], [4.98, 2.15, 27.77], [0.65, 7.87, 44.99], [1.97, 5.98, 45.25], [4.65, 6.01, 45.26], [3.23, 6.0, 43.7], [4.37, 7.87, 43.48], [1.89, 4.12, 43.47], [0.89, 4.15, 41.59], [2.42, 5.98, 41.75], [5.0, 6.0, 41.62], [3.41, 6.0, 39.94], [4.65, 4.14, 39.94], [2.16, 7.86, 39.94], [0.87, 4.14, 38.21], [2.12, 6.0, 38.21], [4.7, 6.0, 38.21], [3.41, 6.0, 36.48], [4.65, 4.14, 36.48], [2.16, 4.14, 36.48], [0.87, 4.14, 34.74], [2.12, 6.0, 34.74], [4.7, 6.0, 34.74], [3.41, 6.0, 33.01], [4.65, 4.14, 33.01], [2.16, 4.14, 33.01], [0.86, 4.02, 31.36], [2.07, 5.92, 31.24], [4.63, 5.99, 31.27], [3.26, 6.0, 29.56], [4.56, 4.46, 28.99], [2.14, 3.88, 29.64], [1.08, 3.89, 27.88], [2.0, 5.9, 27.93], [4.72, 7.15, 26.64]], "largest_force_eV_per_A": 0.074}, "notes_on_the_results": {"warnings": ["Ca₂SiO₄'s bare levels, and so the dipole, are those of its partly filled plane, and may be far from a real surface's. So may the line-up, where the crystals hardly bond.", "The joined cell has rearranged, moving an atom of O in HfO₂ by 1.6 Å, and another search could end elsewhere.", "The crystals have begun to react or mix, and the values include that. These atoms have lost at least half of their shortest bonds to their own crystal, and are bonded to the other: 1 O of HfO₂ (from Hf to Ca)."]}, "run_times": ["structure search with the learned potential PET-MAD and D3 (183 atoms): 756 s on 16 vCPUs (AMD EPYC).", "r²SCAN+rVV10 potentials and edges of a bulk crystal in our DFT code, 2 runs (3 to 28 atoms): 7 to 15 s each on 16 vCPUs (AMD EPYC, Intel Xeon).", "HSE06 band edges of a bulk crystal in our DFT code (28 atoms): 21 s on 60 vCPUs (AMD EPYC).", "HSE06 band edges of a bulk crystal in our DFT code (3 atoms): 8 s on 16 vCPUs (Intel Xeon).", "r²SCAN+rVV10 relaxation of a slab in our DFT code, 3 runs (84 to 183 atoms): 66 to 621 s each on 16 vCPUs (AMD EPYC, Intel Xeon).", "r²SCAN+rVV10 single point of a slab in our DFT code, 3 runs (84 to 183 atoms): 54 to 216 s each on 16 vCPUs (AMD EPYC, Intel Xeon)."]}